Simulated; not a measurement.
{"material": "F-43m AlP(110) on Ia-3 Dy₂O₃(110)", "family": "junctions of semiconductors and insulators", "design": {"substrate": "Dy2O3", "film": "AlP", "fit": 1}, "method": "One abrupt interface between two stoichiometric slabs in vacuum, at 0 K, with the film strained to the substrate. Indices are on the axes of each space group's standard setting. Each crystal was relaxed beforehand in r²SCAN+rVV10 in VASP. The learned potential PET-MAD ranked its faces and endings, and with D3 chose the arrangement, and but for magnetic metals and some other magnets set the film's thinning and inner displacements and each slab's far face, which DFT holds as they are. r²SCAN+rVV10 in our DFT code (PAW, 480 eV, dipole correction) relaxed up to 6 Å on each side of the interface, and the same atoms of each slab alone, for up to three pairs of endings. The values are those of the pair with the highest work of separation less the cost of its two cuts, which is the potential's less what the bare slabs gain in DFT. Band edges are those of the unstrained bulk crystals in HSE06, plus any spin–orbit shift from r²SCAN in VASP, lined up by the atoms' potentials in each slab's middle, and followed to the interface along any field there.", "check_against_measurements": {"summary": "The valence offsets were compared with published measurements on 103 pairs, whatever face was measured, and the conduction offsets on 40, many of them derived from measured gaps. They were 0.91 and 0.93 eV off (root mean square). Half of the valence offsets were within 0.38 eV, but 19 missed by over 1 eV, and the worst by 3.9 eV. Sorted afterwards, those with a face that is said to be made neutral by a partly filled plane, or with a warning of a field, did no better than predicting no change, and those with a gap of over 6 eV were about 1.2 eV off. The work and the dipole are unchecked. About a fifth of the library was added after this comparison: most of its magnets, ordered alloys and semimetals, every crystal of over 24 atoms, and those with Pr, Nd or a noble gas.", "properties": {"valence offset": {"bar": "missed, with a mean error in a change of 0.92 eV, against a bar of 0.35 and 1.76 for predicting no change", "least_change_taken_as_resolved": "0.95 eV"}, "conduction offset": {"bar": "missed, with a mean error in a change of 0.70 eV, against a bar of 0.35 and 1.42 for predicting no change", "least_change_taken_as_resolved": "0.95 eV"}}}, "known_limit": "Where our DFT code holds a lanthanide's 4f shell in the core, it uses pslibrary's PAW files with an added f projector. That projector was set by agreement with VASP, so a repeat in VASP isn't wholly independent. Our DFT code often warns that a k-mesh, which is shifted off Γ, lacks the crystal's symmetry. For 107 bulk crystals with that warning, the HSE06 gaps were within 0.1 eV of VASP's. Its effect on the slabs is untested.", "warnings": ["The 4f electrons of Dy are held in the core, as for a trivalent atom, by pslibrary's PAW files with an added f projector that was set by agreement with VASP.", "Only those faces of Dy₂O₃ that have small cells were tried, so it may have one of lower energy.", "Nothing tests how far the two crystals would react in time, or whether this interface could be grown. Other faces, endings or oxygen contents can give very different values."], "substrate": {"formula": "Dy2O3", "space_group": "Ia-3", "lattice_lengths_A": [10.57, 10.57, 10.57], "face": "(110)", "cells_in_the_ending": 1, "outer_planes_before_relaxing": "Dy₃O₃, DyO₃ at 0.4 Å, DyO₃ at 1.9 Å, Dy₃O₂ at 2.2 Å", "on_the_relaxed_bare_face": "each element's outermost atom lies at a depth of 0.0 Å for O and 0.0 Å for Dy", "hse06_gap_eV": 5.49, "r2scan_rvv10_gap_without_spin_orbit_coupling_eV": 4.43, "spin_orbit_coupling_included": true, "bare_ionisation_energy_eV": 5.86, "bare_electron_affinity_eV": 0.37}, "film": {"formula": "AlP", "space_group": "F-43m", "lattice_lengths_A": [5.464, 5.464, 5.464], "face": "(110)", "cells_in_the_ending": 1, "outer_planes_before_relaxing": "AlP, AlP at 1.9 Å", "on_the_relaxed_bare_face": "each element's outermost atom lies at a depth of 0.0 Å for P and 0.6 Å for Al", "note": "The lattice lengths are the unstrained crystal's, and the bare levels the strained film's.", "hse06_gap_eV": 2.27, "r2scan_rvv10_gap_without_spin_orbit_coupling_eV": 1.86, "spin_orbit_coupling_included": false, "bare_ionisation_energy_eV": 6.1, "bare_electron_affinity_eV": 3.83}, "fit": "4 cells of AlP(110) on 1 of Dy₂O₃(110), with [1-11] along [1-1-1], in 79.0 Å² and 180 atoms; the film is strained by −3.3% and −3.3% in the plane and +2.2% along its normal", "values": {"valence_offset_eV": 2.96, "conduction_offset_eV": -0.27, "work_of_separation_J_per_m2": 2.12, "shortest_distance_across_A": 1.79, "interface_dipole_eV": 3.19, "alignment": "straddling (type I), with the lower conduction edge in AlP and the higher valence edge in AlP"}, "standard_errors": {}, "definitions": {"valence_offset_eV": "The film's valence edge less the substrate's.", "conduction_offset_eV": "The film's conduction edge less the substrate's.", "work_of_separation_J_per_m2": "The energy to part the interface into two relaxed slabs, with the film still strained.", "shortest_distance_across_A": "The shortest distance between an atom of the substrate and one of the film.", "interface_dipole_eV": "How far joining raises the film's levels against the substrate's, from where a common vacuum level puts them."}, "search": ["the learned potential PET-MAD, with D3's dispersion, relaxed 32 placings of 2 pairs of endings, and has a work of separation of 2.14 J/m² for this one", "Dy₂O₃ ends, before relaxing and in one cell of its face, in Dy₃O₃, DyO₃ at 0.4 Å, DyO₃ at 1.9 Å, Dy₃O₂ at 2.2 Å", "AlP ends, before relaxing and in one cell of its face, in AlP, AlP at 1.9 Å", "the potential has no spin, and was given Y in place of Dy"], "other_endings": ["in the same DFT with Dy₂O₃ ending in DyO₃, Dy₃O₂ at 0.4 Å, O at 0.6 Å, Dy₃O₃ at 2.1 Å, which ranks 0.18 J/m² behind: valence offset +2.37 eV, conduction offset −0.86 eV, dipole +2.41 eV and work of separation 1.94 J/m², with a bare ionisation energy of 6.06 eV for Dy₂O₃ and Al–O nearest across (its joined cell's furthest atom, of Al, moved 0.66 Å)"], "bonding": "shortest distance across 1.79 Å (Al–O, the film's atom first); contacts within 1.17 times their covalent radii and 0.7 Å of both atoms' shortest: Al–O 5.1 per nm² at 1.79–1.86 Å, P–Dy 5.1 per nm² at 2.68–2.84 Å", "structure": {"cell_A": [[9.154, 0.0, 0.0], [-3.051, 8.63, 0.0], [0.0, 0.0, 50.4]], "symbols": "O Dy O O Dy Dy O O Dy O Dy O O O Dy Dy O O O Dy O Dy O O Dy Dy O O Dy O Dy O O O Dy Dy O O O Dy O Dy O O Dy Dy O O Dy O Dy O O O Dy Dy O O O Dy O Dy O O Dy Dy O O Dy O Dy O O O Dy Dy O O O Dy O Dy O O Dy Dy O O Dy O Dy O O O Dy Dy O O O Dy Al P Al P Al P Al P Al P Al P Al P Al P Al P Al P Al P Al P Al P Al P Al P Al P Al P Al P Al P Al P Al P Al P Al P Al P Al P Al P Al P Al P Al P Al P Al P Al P Al P Al P Al P Al P Al P Al P Al P Al P", "substrate_atoms": 100, "positions_from_the_learned_potential_A": [[0.85, 4.25, 6.71], [4.31, 0.21, 6.89], [3.82, 2.33, 6.77], [6.64, 5.92, 6.92], [1.54, 2.22, 7.07], [4.6, 6.52, 7.1], [2.44, 6.97, 6.96], [-0.66, 1.95, 7.28], [-1.24, 4.16, 7.25], [2.26, 0.02, 7.31], [1.72, 5.34, 8.42], [5.24, 7.82, 8.66], [5.24, 0.81, 8.72], [4.03, 5.22, 8.69], [4.4, 2.99, 8.81], [-1.71, 7.25, 8.73], [6.59, 3.38, 8.95], [2.08, 3.1, 8.99], [-0.47, 5.39, 8.95], [7.47, 1.25, 9.06], [-0.73, 8.53, 10.37], [4.37, 6.62, 10.49], [2.05, 6.43, 10.44], [-0.46, 2.31, 10.63], [-1.51, 4.32, 10.71], [1.52, 8.63, 10.72], [6.58, 6.33, 10.77], [4.05, 2.21, 10.93], [1.73, 2.02, 10.93], [6.84, 0.07, 11.03], [-1.33, 7.41, 12.33], [6.58, 3.23, 12.41], [4.05, 5.57, 12.42], [-0.47, 5.25, 12.5], [1.72, 5.67, 12.57], [7.82, 1.36, 12.57], [2.05, 3.46, 12.65], [0.85, 7.83, 12.73], [0.85, 0.8, 12.74], [4.38, 3.38, 12.81], [3.9, 8.62, 14.12], [7.43, 4.45, 14.2], [-2.32, 6.71, 14.21], [3.78, 1.84, 14.35], [4.58, 6.47, 14.44], [1.53, 2.16, 14.44], [-0.73, 2.48, 14.53], [2.32, 6.24, 14.67], [1.72, 8.49, 14.68], [5.25, 4.32, 14.76], [7.82, 0.94, 16.07], [2.2, 3.51, 16.14], [-0.85, 5.11, 16.15], [1.0, 0.86, 16.23], [-1.72, 7.27, 16.31], [4.38, 2.96, 16.31], [0.47, 7.7, 16.39], [5.11, 7.37, 16.46], [5.63, 1.09, 16.47], [1.33, 5.53, 16.55], [5.38, 4.23, 17.86], [1.33, 2.3, 17.94], [8.16, 2.11, 17.95], [2.58, 6.61, 18.09], [4.58, 0.0, 18.18], [-1.53, 4.32, 18.18], [3.53, 2.02, 18.27], [-2.05, 6.52, 18.41], [4.77, 6.33, 18.42], [0.73, 4.4, 18.5], [4.76, 3.09, 19.84], [0.46, 7.56, 19.93], [1.01, 1.26, 19.92], [5.61, 0.93, 20.03], [7.81, 1.33, 20.01], [1.7, 5.67, 20.04], [5.1, 7.77, 20.13], [6.99, 3.51, 20.18], [3.88, 5.13, 20.19], [-1.75, 7.7, 20.26], [0.81, 4.3, 21.67], [4.32, 0.14, 21.71], [3.7, 2.31, 21.7], [6.78, 6.18, 21.89], [1.5, 2.13, 21.96], [4.5, 6.43, 21.91], [2.28, 6.86, 22.02], [8.49, 1.7, 22.14], [-1.4, 4.16, 22.12], [-0.91, 8.57, 22.29], [1.7, 5.26, 23.53], [5.17, 7.63, 24.08], [5.08, 0.76, 24.02], [3.78, 4.94, 23.17], [4.36, 3.02, 23.79], [-1.79, 7.26, 23.75], [6.37, 2.97, 23.13], [2.03, 3.06, 24.12], [-0.65, 5.38, 24.17], [7.29, 1.15, 23.84], [1.46, 5.41, 43.05], [2.34, 3.41, 43.69], [1.71, 2.52, 41.6], [2.44, 6.79, 41.47], [1.69, 5.73, 39.5], [2.42, 3.53, 39.55], [1.7, 2.51, 37.56], [2.44, 6.79, 37.56], [1.7, 5.75, 35.59], [2.44, 3.55, 35.59], [1.7, 2.51, 33.61], [2.44, 6.79, 33.61], [1.7, 5.75, 31.64], [2.44, 3.55, 31.64], [1.71, 2.52, 29.64], [2.45, 6.81, 29.71], [1.72, 5.73, 27.78], [2.47, 3.54, 27.66], [1.62, 2.43, 25.73], [2.39, 6.7, 25.8], [4.51, 3.25, 43.05], [5.39, 1.25, 43.69], [4.76, 0.36, 41.6], [5.49, 4.63, 41.47], [4.74, 3.57, 39.5], [5.47, 1.37, 39.55], [4.75, 0.35, 37.56], [5.49, 4.63, 37.56], [4.75, 3.59, 35.59], [5.49, 1.39, 35.59], [4.75, 0.35, 33.61], [5.49, 4.63, 33.61], [4.75, 3.59, 31.64], [5.49, 1.39, 31.64], [4.75, 0.37, 29.62], [5.49, 4.63, 29.69], [4.81, 3.64, 27.69], [5.44, 1.39, 27.59], [4.62, 0.17, 25.66], [5.58, 4.69, 25.77], [-1.59, 7.57, 43.05], [-0.72, 5.57, 43.69], [-1.34, 4.68, 41.6], [2.44, 0.32, 41.47], [-1.36, 7.89, 39.5], [-0.63, 5.69, 39.55], [-1.35, 4.67, 37.56], [2.44, 0.31, 37.56], [-1.35, 7.9, 35.59], [-0.61, 5.71, 35.59], [-1.35, 4.67, 33.61], [2.44, 0.31, 33.61], [-1.35, 7.9, 31.64], [-0.61, 5.71, 31.64], [-1.35, 4.67, 29.66], [2.44, 0.32, 29.7], [-1.37, 7.91, 27.75], [-0.58, 5.73, 27.73], [-1.27, 4.66, 25.74], [2.34, 0.25, 25.76], [7.56, 1.1, 43.05], [5.39, 7.73, 43.69], [4.76, 6.83, 41.6], [-0.61, 2.47, 41.47], [7.79, 1.41, 39.5], [5.47, 7.84, 39.55], [4.75, 6.82, 37.56], [-0.61, 2.47, 37.56], [7.8, 1.43, 35.59], [5.49, 7.86, 35.59], [4.75, 6.82, 33.61], [-0.61, 2.47, 33.61], [7.8, 1.43, 31.64], [5.49, 7.86, 31.64], [4.76, 6.83, 29.65], [-0.61, 2.48, 29.7], [7.76, 1.42, 27.77], [5.46, 7.87, 27.66], [4.67, 6.8, 25.66], [-0.65, 2.46, 25.85]], "relaxed_positions_A": [[0.85, 4.25, 6.71], [4.31, 0.21, 6.89], [3.82, 2.33, 6.77], [6.64, 5.92, 6.92], [1.54, 2.22, 7.07], [4.6, 6.52, 7.1], [2.44, 6.97, 6.96], [-0.66, 1.95, 7.28], [-1.24, 4.16, 7.25], [2.26, 0.02, 7.31], [1.72, 5.34, 8.42], [5.24, 7.82, 8.66], [5.24, 0.81, 8.72], [4.03, 5.22, 8.69], [4.4, 2.99, 8.81], [-1.71, 7.25, 8.73], [6.59, 3.38, 8.95], [2.08, 3.1, 8.99], [-0.47, 5.39, 8.95], [7.47, 1.25, 9.06], [-0.73, 8.53, 10.37], [4.37, 6.62, 10.49], [2.05, 6.43, 10.44], [-0.46, 2.31, 10.63], [-1.51, 4.32, 10.71], [1.52, 8.63, 10.72], [6.58, 6.33, 10.77], [4.05, 2.21, 10.93], [1.73, 2.02, 10.93], [6.84, 0.07, 11.03], [-1.33, 7.41, 12.33], [6.58, 3.23, 12.41], [4.05, 5.57, 12.42], [-0.47, 5.25, 12.5], [1.72, 5.67, 12.57], [7.82, 1.36, 12.57], [2.05, 3.46, 12.65], [0.85, 7.83, 12.73], [0.85, 0.8, 12.74], [4.38, 3.38, 12.81], [3.9, 8.62, 14.12], [7.43, 4.45, 14.2], [-2.32, 6.71, 14.21], [3.78, 1.84, 14.35], [4.58, 6.47, 14.44], [1.53, 2.16, 14.44], [-0.73, 2.48, 14.53], [2.32, 6.24, 14.67], [1.72, 8.49, 14.68], [5.25, 4.32, 14.76], [7.82, 0.94, 16.07], [2.2, 3.51, 16.14], [-0.85, 5.11, 16.15], [1.0, 0.86, 16.23], [-1.72, 7.27, 16.31], [4.38, 2.96, 16.31], [0.47, 7.7, 16.39], [5.11, 7.37, 16.46], [5.63, 1.09, 16.47], [1.33, 5.53, 16.55], [5.38, 4.23, 17.86], [1.33, 2.3, 17.94], [8.16, 2.11, 17.95], [2.58, 6.61, 18.09], [4.58, 0.0, 18.18], [-1.53, 4.32, 18.18], [3.53, 2.02, 18.27], [-2.05, 6.52, 18.41], [4.77, 6.33, 18.42], [0.73, 4.4, 18.5], [4.76, 3.09, 19.86], [0.46, 7.57, 19.91], [1.01, 1.26, 19.9], [5.61, 0.92, 20.01], [7.81, 1.34, 20.01], [1.71, 5.67, 20.04], [5.1, 7.77, 20.1], [6.99, 3.51, 20.16], [3.88, 5.14, 20.17], [-1.75, 7.7, 20.27], [0.81, 4.29, 21.63], [4.31, 0.14, 21.71], [3.68, 2.3, 21.66], [6.78, 6.17, 21.85], [1.49, 2.13, 21.95], [4.5, 6.45, 21.91], [2.28, 6.85, 21.99], [8.48, 1.7, 22.12], [-1.41, 4.16, 22.12], [-0.92, 8.56, 22.27], [1.7, 5.25, 23.49], [5.15, 7.61, 24.01], [5.05, 0.75, 23.97], [3.77, 4.91, 23.1], [4.34, 3.01, 23.79], [-1.8, 7.24, 23.74], [6.32, 2.93, 23.03], [2.0, 3.06, 24.07], [-0.66, 5.36, 24.12], [7.26, 1.13, 23.79], [1.45, 5.41, 43.05], [2.32, 3.41, 43.69], [1.7, 2.52, 41.59], [2.43, 6.79, 41.46], [1.68, 5.73, 39.5], [2.41, 3.53, 39.55], [1.69, 2.51, 37.56], [2.42, 6.79, 37.56], [1.69, 5.75, 35.58], [2.42, 3.55, 35.58], [1.69, 2.51, 33.61], [2.42, 6.79, 33.61], [1.69, 5.75, 31.63], [2.42, 3.55, 31.63], [1.71, 2.52, 29.63], [2.44, 6.81, 29.69], [1.72, 5.73, 27.76], [2.46, 3.53, 27.61], [1.59, 2.42, 25.69], [2.38, 6.68, 25.75], [4.5, 3.25, 43.05], [5.37, 1.25, 43.69], [4.75, 0.36, 41.59], [5.48, 4.63, 41.46], [4.73, 3.57, 39.5], [5.46, 1.37, 39.55], [4.74, 0.35, 37.56], [5.47, 4.63, 37.56], [4.74, 3.59, 35.58], [5.47, 1.39, 35.58], [4.74, 0.35, 33.61], [5.47, 4.63, 33.61], [4.74, 3.59, 31.63], [5.47, 1.39, 31.63], [4.74, 0.38, 29.61], [5.48, 4.62, 29.67], [4.8, 3.64, 27.65], [5.42, 1.38, 27.54], [4.6, 0.16, 25.62], [5.58, 4.69, 25.71], [-1.6, 7.57, 43.05], [-0.73, 5.57, 43.69], [-1.36, 4.68, 41.59], [2.43, 0.32, 41.46], [-1.38, 7.89, 39.5], [-0.64, 5.69, 39.55], [-1.36, 4.67, 37.56], [2.42, 0.31, 37.56], [-1.36, 7.9, 35.58], [-0.63, 5.71, 35.58], [-1.36, 4.67, 33.61], [2.42, 0.31, 33.61], [-1.36, 7.9, 31.63], [-0.63, 5.71, 31.63], [-1.36, 4.67, 29.65], [2.43, 0.32, 29.68], [-1.39, 7.91, 27.73], [-0.59, 5.72, 27.69], [-1.26, 4.67, 25.7], [2.31, 0.24, 25.72], [7.55, 1.1, 43.05], [5.37, 7.73, 43.69], [4.75, 6.83, 41.59], [-0.63, 2.47, 41.46], [7.78, 1.41, 39.5], [5.46, 7.84, 39.55], [4.74, 6.82, 37.56], [-0.63, 2.47, 37.56], [7.79, 1.43, 35.58], [5.47, 7.86, 35.58], [4.74, 6.82, 33.61], [-0.63, 2.47, 33.61], [7.79, 1.43, 31.63], [5.47, 7.86, 31.63], [4.76, 6.83, 29.63], [-0.62, 2.47, 29.67], [7.74, 1.41, 27.74], [5.44, 7.86, 27.62], [4.66, 6.8, 25.61], [-0.69, 2.45, 25.79]], "largest_force_eV_per_A": 0.037}, "run_times": ["structure search with the learned potential PET-MAD and D3 (180 atoms): 512 s on 16 vCPUs (AMD EPYC).", "r²SCAN+rVV10 potentials and edges of a bulk crystal in our DFT code, 2 runs (2 to 40 atoms): 9 to 12 s each on 16 vCPUs (AMD EPYC).", "HSE06 band edges of a bulk crystal in our DFT code (40 atoms): 116 s on 60 vCPUs (AMD EPYC).", "HSE06 band edges of a bulk crystal in our DFT code (2 atoms): 4 s on 16 vCPUs (AMD EPYC).", "r²SCAN+rVV10 relaxation of a slab in our DFT code, 5 runs (80 to 180 atoms): 37 to 606 s each on 16 vCPUs (AMD EPYC, Intel Xeon).", "r²SCAN+rVV10 single point of a slab in our DFT code, 5 runs (80 to 180 atoms): 44 to 414 s each on 16 vCPUs (AMD EPYC, Intel Xeon)."]}